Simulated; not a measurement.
{"series": "On CoCl₂(10-14), one Co atom takes one py after another", "what_changes": "their number", "about": "These values are gathered from the members' own records, and the series may have further members that aren't given here. A pair of members is compared in the methods that have both. The methods disagree on it if two put it in opposite orders, each by more than any stated margin, and it's otherwise too close to tell if one is within that margin. Signs are counted likewise. A percentage is null where the mean size is within the margin. Agreement between methods doesn't show that they're right.", "quantities": [{"quantity": "the energy to take up the last ligand, in eV", "methods_and_checks": ["A model of a step in thermal atomic layer etching. Materials and reagents are varied systematically, so this pair needn't be a known or workable etch. Each value is the energy of its equation's right side less the left, so a large positive one is a very unfavourable step. What isn't in square brackets is a gas. Each gas is the one written molecule, though some would condense or form dimers, as those of Al and Ga do strongly. Plane-wave PAW DFT, with no zero-point terms. Learned potentials proposed the structures, r²SCAN+rVV10 converged them, and any other method is a single point on those. RPBE has no dispersion term, so can put a state that dispersion binds, as it does a large adsorbed molecule, far too high. This sort of step hasn't been checked against measurements on surfaces. With two or more ligands on the atom, one search alone can miss a far lower form. "], "members": [{"member": "1", "note": "[surface] + pyridine → [Co with 1 py]. py is pyridine. HSE06-D3(BJ) is less sure here.", "r²SCAN+rVV10": -1.29, "HSE06-D3(BJ)": -1.23, "rev-vdW-DF2": -1.17, "RPBE": -0.51, "ωB97M-V": -1.3}, {"member": "2", "note": "[Co with 1 py] + pyridine → [Co with 2 py]. With 2 py, a form with a ligand on a neighbouring atom may lie lower. With 2 py, 1 of the surface's own Cl has gone to a new site, and that state's energy includes this, on which the methods can differ much. py is pyridine. HSE06-D3(BJ) is less sure here.", "r²SCAN+rVV10": -0.54, "HSE06-D3(BJ)": -0.44, "rev-vdW-DF2": -0.6, "RPBE": 0.4}], "agreement": {"margin": 0.03, "all methods but RPBE": {"on_each_member's_sign": {"agree": 2, "disagree": 0}, "on_each_pair's_order": {"agree": 1, "disagree": 0}}, "all methods": {"on_each_member's_sign": {"agree": 1, "disagree": 1}, "on_each_pair's_order": {"agree": 1, "disagree": 0}}, "HSE06-D3(BJ) against r²SCAN+rVV10": {"on_each_member's_sign": {"agree": 2, "disagree": 0}, "on_each_pair's_order": {"agree": 1, "disagree": 0}, "mean_difference": 0.08, "mean_absolute_difference_as_percent_of_the_mean_size": 8.7, "mean_absolute_difference_in_changes_between_members_as_percent_of_their_mean_size": 5.3}, "rev-vdW-DF2 against r²SCAN+rVV10": {"on_each_member's_sign": {"agree": 2, "disagree": 0}, "on_each_pair's_order": {"agree": 1, "disagree": 0}, "mean_difference": 0.03, "mean_absolute_difference_as_percent_of_the_mean_size": 9.8, "mean_absolute_difference_in_changes_between_members_as_percent_of_their_mean_size": 24.0}, "RPBE against r²SCAN+rVV10": {"on_each_member's_sign": {"agree": 1, "disagree": 1}, "on_each_pair's_order": {"agree": 1, "disagree": 0}, "mean_difference": 0.86, "mean_absolute_difference_as_percent_of_the_mean_size": 94.0, "mean_absolute_difference_in_changes_between_members_as_percent_of_their_mean_size": 21.3}}}, {"quantity": "the energy for the atom to leave with its ligands, in eV", "methods_and_checks": ["A model of a step in thermal atomic layer etching. Materials and reagents are varied systematically, so this pair needn't be a known or workable etch. Each value is the energy of its equation's right side less the left, so a large positive one is a very unfavourable step. What isn't in square brackets is a gas. Each gas is the one written molecule, though some would condense or form dimers, as those of Al and Ga do strongly. Plane-wave PAW DFT, with no zero-point terms. Learned potentials proposed the structures, r²SCAN+rVV10 converged them, and any other method is a single point on those. RPBE has no dispersion term, so can put a state that dispersion binds, as it does a large adsorbed molecule, far too high. This sort of step hasn't been checked against measurements on surfaces. With two or more ligands on the atom, one search alone can miss a far lower form. "], "members": [{"member": "1", "note": "[Co with 1 py] → [vacancy] + CoCl₂(py). HSE06-D3(BJ) is less sure here.", "r²SCAN+rVV10": 2.71, "HSE06-D3(BJ)": 2.87, "rev-vdW-DF2": 1.96, "RPBE": 0.41, "ωB97M-V": 3.06}, {"member": "2", "note": "[Co with 2 py] → [vacancy] + CoCl₂(py)₂. With 2 py, a form with a ligand on a neighbouring atom may lie lower. With 2 py, 1 of the surface's own Cl has gone to a new site, and that state's energy includes this, on which the methods can differ much. HSE06-D3(BJ) is less sure here.", "r²SCAN+rVV10": 1.94, "HSE06-D3(BJ)": 2.08, "rev-vdW-DF2": 1.43}]}, {"quantity": "the energy of the whole removal from this site, in eV", "methods_and_checks": ["A model of a step in thermal atomic layer etching. Materials and reagents are varied systematically, so this pair needn't be a known or workable etch. Each value is the energy of its equation's right side less the left, so a large positive one is a very unfavourable step. What isn't in square brackets is a gas. Each gas is the one written molecule, though some would condense or form dimers, as those of Al and Ga do strongly. Plane-wave PAW DFT, with no zero-point terms. Learned potentials proposed the structures, r²SCAN+rVV10 converged them, and any other method is a single point on those. RPBE has no dispersion term, so can put a state that dispersion binds, as it does a large adsorbed molecule, far too high. This sort of step hasn't been checked against measurements on surfaces. With two or more ligands on the atom, one search alone can miss a far lower form. "], "members": [{"member": "1", "note": "[surface] + pyridine → [vacancy] + CoCl₂(py). HSE06-D3(BJ) is less sure here.", "r²SCAN+rVV10": 1.43, "HSE06-D3(BJ)": 1.64, "rev-vdW-DF2": 0.8, "RPBE": -0.1, "ωB97M-V": 1.76}, {"member": "2", "note": "[surface] + 2 pyridine → [vacancy] + CoCl₂(py)₂. HSE06-D3(BJ) is less sure here.", "r²SCAN+rVV10": 0.12, "HSE06-D3(BJ)": 0.41, "rev-vdW-DF2": -0.34, "RPBE": -0.86, "ωB97M-V": 0.53}], "agreement": {"margin": 0.03, "all methods but RPBE": {"on_each_member's_sign": {"agree": 1, "disagree": 1}, "on_each_pair's_order": {"agree": 1, "disagree": 0}}, "all methods": {"on_each_member's_sign": {"agree": 0, "disagree": 2}, "on_each_pair's_order": {"agree": 1, "disagree": 0}}, "HSE06-D3(BJ) against r²SCAN+rVV10": {"on_each_member's_sign": {"agree": 2, "disagree": 0}, "on_each_pair's_order": {"agree": 1, "disagree": 0}, "mean_difference": 0.25, "mean_absolute_difference_as_percent_of_the_mean_size": 32.3, "mean_absolute_difference_in_changes_between_members_as_percent_of_their_mean_size": 6.1}, "rev-vdW-DF2 against r²SCAN+rVV10": {"on_each_member's_sign": {"agree": 1, "disagree": 1}, "on_each_pair's_order": {"agree": 1, "disagree": 0}, "mean_difference": -0.545, "mean_absolute_difference_as_percent_of_the_mean_size": 70.3, "mean_absolute_difference_in_changes_between_members_as_percent_of_their_mean_size": 13.0}, "ωB97M-V against r²SCAN+rVV10": {"on_each_member's_sign": {"agree": 2, "disagree": 0}, "on_each_pair's_order": {"agree": 1, "disagree": 0}, "mean_difference": 0.37, "mean_absolute_difference_as_percent_of_the_mean_size": 47.7, "mean_absolute_difference_in_changes_between_members_as_percent_of_their_mean_size": 6.1}, "RPBE against r²SCAN+rVV10": {"on_each_member's_sign": {"agree": 0, "disagree": 2}, "on_each_pair's_order": {"agree": 1, "disagree": 0}, "mean_difference": -1.25, "mean_absolute_difference_as_percent_of_the_mean_size": 161.9, "mean_absolute_difference_in_changes_between_members_as_percent_of_their_mean_size": 42.0}}}, {"quantity": "the energy of the whole removal from the bulk crystal, in eV", "methods_and_checks": ["A model of a step in thermal atomic layer etching. Materials and reagents are varied systematically, so this pair needn't be a known or workable etch. Each value is the energy of its equation's right side less the left, so a large positive one is a very unfavourable step. What isn't in square brackets is a gas. Each gas is the one written molecule, though some would condense or form dimers, as those of Al and Ga do strongly. Plane-wave PAW DFT, with no zero-point terms. Learned potentials proposed the structures, r²SCAN+rVV10 converged them, and any other method is a single point on those. RPBE has no dispersion term, so can put a state that dispersion binds, as it does a large adsorbed molecule, far too high. This sort of step hasn't been checked against measurements on surfaces. With two or more ligands on the atom, one search alone can miss a far lower form. "], "members": [{"member": "1", "note": "[Co's share of the crystal] + pyridine → CoCl₂(py).", "r²SCAN+rVV10": 0.88, "HSE06-D3(BJ)": 0.97, "rev-vdW-DF2": 0.57, "RPBE": -0.21, "ωB97M-V": 1.03}, {"member": "2", "note": "[Co's share of the crystal] + 2 pyridine → CoCl₂(py)₂.", "r²SCAN+rVV10": -0.43, "HSE06-D3(BJ)": -0.27, "rev-vdW-DF2": -0.57, "RPBE": -0.96, "ωB97M-V": -0.2}], "agreement": {"margin": 0.03, "all methods but RPBE": {"on_each_member's_sign": {"agree": 2, "disagree": 0}, "on_each_pair's_order": {"agree": 1, "disagree": 0}}, "all methods": {"on_each_member's_sign": {"agree": 1, "disagree": 1}, "on_each_pair's_order": {"agree": 1, "disagree": 0}}, "HSE06-D3(BJ) against r²SCAN+rVV10": {"on_each_member's_sign": {"agree": 2, "disagree": 0}, "on_each_pair's_order": {"agree": 1, "disagree": 0}, "mean_difference": 0.125, "mean_absolute_difference_as_percent_of_the_mean_size": 19.1, "mean_absolute_difference_in_changes_between_members_as_percent_of_their_mean_size": 5.3}, "rev-vdW-DF2 against r²SCAN+rVV10": {"on_each_member's_sign": {"agree": 2, "disagree": 0}, "on_each_pair's_order": {"agree": 1, "disagree": 0}, "mean_difference": -0.225, "mean_absolute_difference_as_percent_of_the_mean_size": 34.4, "mean_absolute_difference_in_changes_between_members_as_percent_of_their_mean_size": 13.0}, "ωB97M-V against r²SCAN+rVV10": {"on_each_member's_sign": {"agree": 2, "disagree": 0}, "on_each_pair's_order": {"agree": 1, "disagree": 0}, "mean_difference": 0.19, "mean_absolute_difference_as_percent_of_the_mean_size": 29.0, "mean_absolute_difference_in_changes_between_members_as_percent_of_their_mean_size": 6.1}, "RPBE against r²SCAN+rVV10": {"on_each_member's_sign": {"agree": 1, "disagree": 1}, "on_each_pair's_order": {"agree": 1, "disagree": 0}, "mean_difference": -0.81, "mean_absolute_difference_as_percent_of_the_mean_size": 123.7, "mean_absolute_difference_in_changes_between_members_as_percent_of_their_mean_size": 42.7}}}]}